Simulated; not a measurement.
{"formula": "Ca7Cu3", "space_group": "P6_3mc", "property": "Bader charges", "method": {"name": "r²SCAN, with Bader's analysis of an all-electron density by linearised augmented plane waves (LAPW), on the structure that was relaxed by PAW", "program": "The DFT code, after a first analysis in the DFT code", "known_error": "LAPW is used since a first analysis by PAW showed a very flat density between the atoms. There a small change of the density can create, remove or multiply the electrons outside the atoms, and the DFT code warns that even a small error or strain can change an atom's charge by over 1 e. We give no figure for LAPW's own error, and these values are for one functional, one volume and one k-mesh, and for its default basis. A larger basis can still change or remove a faint maximum."}, "notes": ["Sites are numbered by element in the order of the structure's list, and are given only where an element's atoms differ by 0.05 e or more.", "A Bader charge is not an oxidation state: in a salt it's usually smaller, and in an alloy it also counts how the atoms share the space.", "Our own script averages the atoms' charges, and gives any maximum of the density on a bond between two like atoms of a non-metal or metalloid to those atoms.", "Electrons between the atoms, as in an electride, count as an atom's unless the density has a maximum there."], "values": {"mean_charges_e": {"Ca": 1.06, "Cu": -2.43}, "charges_of_unlike_sites_e": {"Ca1": 1.15, "Ca2": 1.16, "Ca3": 0.93}, "mean_basin_volumes_Å3": {"Ca": 21.5, "Cu": 50.8}, "electrons_outside_the_atoms_per_formula_unit": 0.15}, "structure": {"cell": {"a": 10.33, "c": 6.616}, "sites": [["Ca", "2b", "1/3", "2/3", 0], ["Ca", "6c", 0.1254, 0.8746, 0.2105], ["Ca", "6c", 0.4586, 0.5414, 0.519], ["Cu", "6c", 0.1885, 0.8115, 0.7875]], "relaxed_in": "r²SCAN", "starting_structure": "a guess, made by putting other elements into a known structure and scaling its cell"}, "ground_state": {"method": "r²SCAN", "program": "dft", "energy_above_hull_meV_per_atom": 42, "magnetic_order": "none"}, "notes_on_the_results": {"notes": ["The density has maxima away from the nuclei, whose 0.15 electrons per formula unit belong to no atom.", "Those maxima are faint: on the way to a nearby nucleus the density falls by at most 0.1%. The charges of a formula unit's atoms add up to the electrons outside the atoms, and so depend on them too.", "No other run in this record confirms LAPW's figures."]}, "run_times": {"this_property": ["r²SCAN single point with Bader charges (20 atoms, 200 k-points): 16 s on 16 vCPUs (AMD EPYC).", "r²SCAN all-electron LAPW single point with Bader charges (20 atoms, 200 k-points): 5.4 min on 4 vCPUs (Intel Xeon).", "Together these used 26 vCPU-minutes."]}}